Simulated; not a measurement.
{"series": "W clusters on β-Si₃N₄(0001) with 6.0 Si–H and 6.0 NH per nm²", "what_changes": "the number of atoms", "about": "These values are gathered from the members' own records, and the series may have further members that aren't given here. A pair of members is compared in the methods that have both. The methods disagree on it if two put it in opposite orders, each by more than any stated margin, and it's otherwise too close to tell if one is within that margin. Signs are counted likewise. A percentage is null where the mean size is within the margin. Agreement between methods doesn't show that they're right.", "quantities": [{"quantity": "energy per atom over the bulk metal, in eV", "methods_and_checks": ["Slab DFT in our DFT code, on the lowest flat and heaped clusters that a search with learned potentials and DFT found. Each semilocal method relaxed those, and any hybrid's or VASP's values are single points. A positive binding is a gain. One that breaks or much stretches a bond of the slab counts as reacted, and is used only where no other was found, or where most clusters react. A cluster is heaped if an atom sits on top of others, or stands over 1.2 Å above one and clearly further from the slab, so an upright one counts. Any other is called flat, and can be tilted, puckered or even three-dimensional. Either may be a saddle. This method missed our own marks against measurements. In r²SCAN+rVV10, dimers' binding on metals had a median error of 47% (0.09 eV; always guessing the measured median gives 34%), too strong in 6 of 14, with the right sign in 10 of 11 changes over 0.1 eV. Lone atoms' binding, nearly all on metals, had a median error of 26% (0.53 eV; always guessing the measured median gives 15%), too strong in 21 of 26, with the right sign in 48 of 62 changes over 0.1 eV. Whether the flat cluster of six is the lower gave the observed wetting in 50 of 59 pairs, and wrongly said 'wets' in 9 and 'does not wet' in 0, while guessing that metals alone are wetted gets 50. No nitride, silica or passivated face was among these. The search can miss a form's lowest cluster, and the slab, its mesh or a sheet's cell can be too small. A search of twice the effort from another seed, on 25 random pairs whose surface mostly stays intact, ended over 0.1 eV lower for 8 of 129 structures and as much higher for 1 (by at most 1.2 eV, or 11% of that one's binding against free atoms). It found 6 forms that the first hadn't, and missed 3. With a denser mesh (and a metal one layer thicker) or a wider sheet, the binding per atom of 12 clusters of four against free atoms moved by at most 0.09 eV (2%). Heaped less flat moved by at most 0.11 eV (10% of its mean size), but for one case whose new search missed the lowest heap, by 2.0 eV."], "members": [{"member": "2 atoms", "note": "The surface reacts, and a lower structure may well have been missed.", "r²SCAN+rVV10": 4.3, "PBEsol": 4.05, "rev-vdW-DF2": 3.99}, {"member": "3 atoms", "note": "The surface reacts, and a lower structure may well have been missed.", "r²SCAN+rVV10": 3.38, "PBEsol": 3.16, "rev-vdW-DF2": 3.19}], "agreement": {"margin": 0.04, "all methods": {"on_each_member's_sign": {"agree": 2, "disagree": 0}, "on_each_pair's_order": {"agree": 1, "disagree": 0}}, "PBEsol against r²SCAN+rVV10": {"on_each_member's_sign": {"agree": 2, "disagree": 0}, "on_each_pair's_order": {"agree": 1, "disagree": 0}, "mean_difference": -0.235, "mean_absolute_difference_as_percent_of_the_mean_size": 6.1, "mean_absolute_difference_in_changes_between_members_as_percent_of_their_mean_size": 3.3}, "rev-vdW-DF2 against r²SCAN+rVV10": {"on_each_member's_sign": {"agree": 2, "disagree": 0}, "on_each_pair's_order": {"agree": 1, "disagree": 0}, "mean_difference": -0.25, "mean_absolute_difference_as_percent_of_the_mean_size": 6.5, "mean_absolute_difference_in_changes_between_members_as_percent_of_their_mean_size": 13.0}}}]}